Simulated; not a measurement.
{"property": "nucleation of a metal on a surface: a small cluster, flat against heaped", "metal": "Ru", "atoms": 4, "substrate": "monolayer 1T-PtSe₂", "series": ["Ru clusters on monolayer 1T-PtSe₂, by the number of atoms", "Clusters of 4 atoms on monolayer 1T-PtSe₂, by the metal", "Clusters of 4 Ru atoms, by the substrate"], "slab": "It's one free-standing layer. Its cell has 48 atoms.", "method": "Plane-wave PAW DFT, with a dipole correction, a 2×2 k-mesh and 0.03 eV of Gaussian smearing, from which the energies are extrapolated to none. r²SCAN+rVV10 (cutoff 570 eV) chose the structures. PBEsol (420 eV) and rev-vdW-DF2 (420 eV) relaxed those again wherever they give a value, with no wider search. Each of these has its own lattice constant. HSE06+D3(BJ) (420 eV) gives single points on r²SCAN+rVV10's structures. In the DFT code each final energy had a search for lower electronic states with collinear spins, which doesn't try every magnetic order. There is no spin–orbit, zero-point or thermal term, and no vibrations were calculated. The free atom is in each method's lowest state, which needn't be the real atom's.", "search": "The learned potentials PET-MAD-S v1.6.0 and PET-OMat-S v1.0.0 (with D3) and a third one relaxed 450 random, grown and altered starts, and any that split or came within 4.3 Å of its periodic image was dropped. r²SCAN+rVV10 at 450 eV on a 1×1 k-mesh shifted off Γ began to relax 24 of their low structures, and went on with 8, of which 5 had the full settings. A potential also chose some of the relaxations' steps, but every structure here ends on DFT's own forces (at most 0.06 eV/Å, or 0.08 in the other relaxed methods). The reacted cluster was relaxed from a structure that another search had found.", "definitions": "A cluster is heaped if an atom sits on top of others, or stands over 1.2 Å above one and clearly further from the slab, so an upright one counts. Any other is called flat, and can be tilted, puckered or even three-dimensional. Either may be a saddle. One under which a bond of the slab has parted counts apart, as reacted. Reactions, alloying and defects weren't searched for. But for their difference, the energies are of the lower of flat and heaped, and a positive binding is a gain.", "known_errors": "This method missed our own marks against measurements. In r²SCAN+rVV10, dimers' binding on metals had a median error of 47% (0.09 eV; always guessing the measured median gives 34%), too strong in 6 of 14, with the right sign in 10 of 11 changes over 0.1 eV. Lone atoms' binding, nearly all on metals, had a median error of 26% (0.53 eV; always guessing the measured median gives 15%), too strong in 21 of 26, with the right sign in 48 of 62 changes over 0.1 eV. Whether the flat cluster of six is the lower gave the observed wetting in 50 of 59 pairs, and wrongly said 'wets' in 9 and 'does not wet' in 0, while guessing that metals alone are wetted gets 50. No nitride, silica or passivated face was among these. A search of twice the effort from another seed, on 25 random pairs of this sort, ended over 0.1 eV lower for 8 of 129 structures and as much higher for 1 (by at most 1.2 eV, or 11% of that one's binding against free atoms). It found 6 forms that the first hadn't, and missed 3. With a denser mesh (and a metal one layer thicker) or a wider sheet, the binding per atom of 12 clusters of four against free atoms moved by at most 0.09 eV (2%). Heaped less flat moved by at most 0.11 eV (10% of its mean size), but for one case whose new search missed the lowest heap, by 2.0 eV.", "doubts": ["Some of these results are doubtful; see the notes after them."], "energies_eV": {"heaped less flat, for the whole cluster (positive if flat is lower)": {"r²SCAN+rVV10": -0.57, "PBEsol": -0.86, "rev-vdW-DF2": -0.65, "HSE06+D3(BJ)": -0.16}, "binding per atom, against lone adatoms": {"r²SCAN+rVV10": 0.8, "PBEsol": 0.98, "rev-vdW-DF2": 0.89, "HSE06+D3(BJ)": 0.55}, "binding of the last atom, against a lone adatom": {"r²SCAN+rVV10": 1.61, "PBEsol": 2.18}, "energy per atom over the bulk metal": {"r²SCAN+rVV10": 2.85, "PBEsol": 2.82, "rev-vdW-DF2": 2.77}, "binding per atom, against free atoms": {"r²SCAN+rVV10": 3.82, "PBEsol": 4.95, "rev-vdW-DF2": 4.39, "HSE06+D3(BJ)": 3.27}, "binding against two clusters, of 2 and 2 atoms": {"r²SCAN+rVV10": 2.95, "HSE06+D3(BJ)": 1.76}}, "agreement_on_the_sign": {"heaped less flat, for the whole cluster (positive if flat is lower)": "all 4 methods agree", "binding per atom, against lone adatoms": "all 4 methods agree"}, "reacted_over_the_lowest_intact_in_r²SCAN+rVV10_eV": -4.44, "structures_in_r²SCAN+rVV10": {"surface_cell_ang": [[14.74, 0.0], [7.37, 12.76]], "flat": {"shape": "planar", "raised_atoms": 0, "distances_between_neighbours_ang": [2.33, 2.4, 2.41, 2.47, 3.28], "each_atom's_nearest_in_the_slab_ang": ["Se 2.52, Se 2.67", "Se 2.31, Se 2.58, Se 2.61", "Se 2.35", "Se 2.49, Se 2.79"], "heights_over_the_clean_slab's_highest_atom_but_H_ang": [1.87, 1.09, 1.85, 1.87], "largest_move_of_a_slab_atom_but_H_ang": 0.35, "bader_charge_e": 0.72, "atoms'_Hirshfeld_moments_muB": [1.5, 0.1, 1.0, 1.4], "moment_of_the_cell_muB": 4.0, "highest_filled_and_lowest_empty_level_on_the_mesh_from_the_vacuum_eV": [-4.44, -4.36], "binding_within_the_cluster_lifted_off_and_frozen_eV": 9.9, "binding_of_that_frozen_cluster_to_the_slab_eV": 4.82, "distance_to_its_periodic_image_ang": 11.3, "atoms_from_its_middle_ang": ["Ru 0.74 1.56 0.20", "Ru 1.42 -0.68 -0.58", "Ru -1.48 0.65 0.18", "Ru -0.69 -1.54 0.20"], "nearest_slab_atoms_ang": ["Se -0.24 0.36 -1.79", "Se -1.74 -2.88 -1.61", "Se 1.92 -2.95 -1.71", "Se 3.65 0.10 -1.69", "Se 1.77 3.25 -1.60", "Pt 2.00 -0.97 -3.23", "Se -3.58 0.21 -1.66", "Se -1.82 3.37 -1.71"]}, "heaped": {"shape": "three-dimensional", "raised_atoms": 1, "distances_between_neighbours_ang": [2.39, 2.4, 2.4, 2.81, 2.81, 2.82], "each_atom's_nearest_in_the_slab_ang": ["Se 2.34, Se 2.53, Se 2.53", "Se 2.33, Se 2.52, Se 2.53", "Se 2.33, Se 2.52, Se 2.53", "Se 3.44"], "heights_over_the_clean_slab's_highest_atom_but_H_ang": [1.09, 1.09, 1.09, 2.85], "largest_move_of_a_slab_atom_but_H_ang": 0.58, "bader_charge_e": 0.63, "atoms'_Hirshfeld_moments_muB": [0.4, 0.4, 0.4, 1.8], "moment_of_the_cell_muB": 4.0, "highest_filled_and_lowest_empty_level_on_the_mesh_from_the_vacuum_eV": [-4.46, -4.31], "binding_within_the_cluster_lifted_off_and_frozen_eV": 9.36, "binding_of_that_frozen_cluster_to_the_slab_eV": 5.93, "distance_to_its_periodic_image_ang": 11.9, "atoms_from_its_middle_ang": ["Ru -1.41 -0.81 -0.44", "Ru 0.00 1.63 -0.44", "Ru 1.41 -0.81 -0.44", "Ru 0.00 0.00 1.32"], "nearest_slab_atoms_ang": ["Se 0.00 0.00 -2.12", "Se -1.72 3.10 -1.55", "Se 1.83 -3.04 -1.55", "Se -3.54 -0.06 -1.55", "Se -1.82 -3.04 -1.55", "Se 3.55 -0.06 -1.55", "Se 1.73 3.10 -1.55", "Pt -1.91 -1.10 -3.22", "Pt 0.00 2.21 -3.22", "Pt 1.92 -1.10 -3.22"]}, "reacted": {"shape": "three-dimensional", "distances_between_neighbours_ang": [2.5, 2.56, 2.56, 2.59, 2.68], "each_atom's_nearest_in_the_slab_ang": ["Se 2.39, Se 2.41, Se 2.54, Pt 2.73", "Se 2.33, Pt 2.47, Pt 2.59, Pt 2.61", "Se 2.42, Se 2.45, Se 2.50, Pt 2.71", "Se 2.34, Pt 2.47, Pt 2.62, Pt 2.65"], "heights_over_the_clean_slab's_highest_atom_but_H_ang": [0.65, -0.05, 1.28, -0.05], "slab_bonds_parted": {"Pt–Se": 6}, "largest_move_of_a_slab_atom_but_H_ang": 2.24, "bader_charge_e": 1.49, "atoms'_Hirshfeld_moments_muB": [0.5, 0.7, 0.7, 0.6], "moment_of_the_cell_muB": 2.0, "highest_filled_and_lowest_empty_level_on_the_mesh_from_the_vacuum_eV": [-5.03, -4.8], "distance_to_its_periodic_image_ang": 10.7, "atoms_from_its_middle_ang": ["Ru 1.22 -0.60 0.19", "Ru -1.12 -1.71 -0.51", "Ru -0.94 0.48 0.82", "Ru 0.83 1.83 -0.51"], "nearest_slab_atoms_ang": ["Se -0.45 -1.72 1.73", "Se 1.20 1.26 1.73", "Se 2.85 -2.33 -0.04", "Pt 0.93 3.66 -2.17", "Pt -2.81 -2.83 -1.92", "Se -2.80 1.53 -0.48", "Pt -0.98 0.48 -1.89", "Pt 0.94 -2.81 -1.68", "Pt 2.67 0.52 -1.83", "Se 0.91 -0.68 -3.02", "Se -0.85 4.61 -0.69", "Se -2.78 -0.69 -3.19", "Se -0.86 -3.77 -3.11", "Se 2.71 4.64 -0.70"]}}, "states_in_HSE06+D3(BJ)": {"flat": {"moment_of_the_cell_muB": 4.0, "highest_filled_and_lowest_empty_level_on_the_mesh_from_the_vacuum_eV": [-4.62, -4.17]}, "heaped": {"moment_of_the_cell_muB": 4.0, "highest_filled_and_lowest_empty_level_on_the_mesh_from_the_vacuum_eV": [-4.53, -4.16]}, "clean slab": {"band_edges_from_the_vacuum_on_a_3x3_mesh_through_Gamma_eV": [-6.08, -4.12]}, "D3's_part_of_heaped_less_flat_which_can_jump_with_coordination_eV": 0.27}, "lone_adatom": {"binding_against_the_free_atom_eV": {"r²SCAN+rVV10": 3.03, "PBEsol": 3.97, "rev-vdW-DF2": 3.5, "HSE06+D3(BJ)": 2.72}, "in_r²SCAN+rVV10": {"each_atom's_nearest_in_the_slab_ang": ["Se 2.33, Se 2.48, Se 2.48, Pt 2.62"], "heights_over_the_clean_slab's_highest_atom_but_H_ang": [1.05], "largest_move_of_a_slab_atom_but_H_ang": 0.53, "bader_charge_e": 0.35, "atoms'_Hirshfeld_moments_muB": [1.5], "moment_of_the_cell_muB": 2.0, "highest_filled_and_lowest_empty_level_on_the_mesh_from_the_vacuum_eV": [-5.03, -4.59]}}, "free_atom's_unpaired_electrons": {"r²SCAN+rVV10": 4.0, "PBEsol": 4.0, "rev-vdW-DF2": 4.0, "HSE06+D3(BJ)": 4.0}, "bulk_metal_cohesive_energy_eV": {"r²SCAN+rVV10": 6.67, "PBEsol": 7.77, "rev-vdW-DF2": 7.16}, "clean_slab_in_r²SCAN+rVV10": {"band_edges_from_the_vacuum_on_a_3x3_mesh_through_Gamma_eV": [-5.95, -4.36]}, "other_runs": "Those of the lone adatom, the clean slab and the other references are in this pair's record of two atoms, and each smaller cluster's in its own.", "notes_on_the_results": {"doubts": ["With 2, 3 and 4 Ru a reacted structure lies lower in r²SCAN+rVV10, so the intact ones that the energies use are only metastable."]}, "run_times": ["relaxations with a learned potential, and not DFT, 5 runs (52 atoms): 1 to 19 s each on one shared H100.", "search for a cluster's structures on the learned potential PET-MAD-S v1.6.0 (52 atoms): 341 s on 8 vCPUs (AMD EPYC).", "search for a cluster's structures on the learned potential PET-OMat-S v1.0.0 (52 atoms): 221 s on 8 vCPUs (AMD EPYC).", "r²SCAN+rVV10 points of a first look at a cluster, in the DFT code, 10 runs (52 atoms): 250 to 478 s each on 8 vCPUs (AMD EPYC).", "r²SCAN+rVV10 points of a first look at a cluster (first steps chosen on PET-MAD-S v1.6.0, corrected to them), in the DFT code, 7 runs (52 atoms): 216 to 680 s each on 8 vCPUs (AMD EPYC).", "r²SCAN+rVV10 points of a first look at a cluster (first steps chosen on PET-OMat-S v1.0.0, corrected to them), in the DFT code, 7 runs (52 atoms): 196 to 409 s each on 8 vCPUs (AMD EPYC).", "r²SCAN+rVV10 points that relax a cluster, in the DFT code, 5 runs (52 atoms): 136 to 377 s each on 8 vCPUs (AMD EPYC).", "r²SCAN+rVV10 points that relax a cluster (first steps chosen on PET-OMat-S v1.0.0, corrected to them), in the DFT code (52 atoms): 137 s on 8 vCPUs (AMD EPYC).", "r²SCAN+rVV10 points that relax a cluster (first steps chosen on PET-MAD-S v1.6.0, corrected to them), in the DFT code, 2 runs (52 atoms): 97 to 103 s each on 8 vCPUs (AMD EPYC).", "r²SCAN+rVV10 points that relax a cluster, with the search for lower states, in the DFT code, 4 runs (52 atoms): 597 to 1,153 s each on 16 vCPUs (AMD EPYC).", "r²SCAN+rVV10 points that relax a cluster, with the search for lower states (first steps chosen on PET-MAD-S v1.6.0, corrected to them), in the DFT code (52 atoms): 569 s on 16 vCPUs (AMD EPYC).", "PBEsol points that relax a cluster, with the search for lower states, in the DFT code (52 atoms): 325 s on 16 vCPUs (AMD EPYC).", "rev-vdW-DF2 points that relax a cluster, with the search for lower states, in the DFT code (52 atoms): 976 s on 16 vCPUs (AMD EPYC 9755).", "HSE06+D3(BJ) single point of a cluster on its slab, with the search for lower states, in the DFT code, 2 runs (52 atoms): 4,574 to 7,063 s each on 32 vCPUs (AMD EPYC 9755, Intel Xeon).", "r²SCAN+rVV10 single points of a cluster lifted off its slab, with the search for lower states, in the DFT code, 2 runs (4 atoms): 312 to 454 s each on 8 vCPUs (AMD EPYC).", "PBEsol points that relax a cluster, with the search for lower states (first steps chosen on PET-MAD-S v1.6.0, corrected to them), in the DFT code (52 atoms): 478 s on 16 vCPUs (AMD EPYC 9755).", "rev-vdW-DF2 points that relax a cluster, with the search for lower states (first steps chosen on PET-MAD-S v1.6.0, corrected to them), in the DFT code (52 atoms): 367 s on 16 vCPUs (Intel Xeon).", "r²SCAN+rVV10 points that relax a cluster, with the search for lower states, in the DFT code (52 atoms): 48 s on one H100."]}